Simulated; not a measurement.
{"series": "Adsorption of oxidants on hydroxylated wurtzite ZnO(10-10), with 3.0 terminal OH, 3.0 bridging OH and 3.0 H₂O per nm²", "what_changes": "the oxidant", "about": "These values are gathered from the members' own records, and the series may have further members that aren't given here. A pair of members is compared in the methods that have both. The methods disagree on it if two put it in opposite orders, each by more than any stated margin, and it's otherwise too close to tell if one is within that margin. Signs are counted likewise. A percentage is null where the mean size is within the margin. Agreement between methods doesn't show that they're right.", "quantities": [{"quantity": "adsorption energy, in eV", "methods_and_checks": ["Plane-wave PAW DFT, with one adsorbate in a periodic slab's cell. A learned potential proposed the poses, r²SCAN+rVV10 relaxed the best, and the other functionals took its lowest structure, which they relaxed again on metals and left as it was elsewhere, so another form may be lower in them. Each value is for the lowest structure found in which the adsorbate stays whole, counted from the clean slab and the free adsorbate, and is negative for binding. A member that reacted in every start, or in effect in its lowest structure, is missing. Reactions weren't searched for and no barrier was calculated, so a member with no remark on a lower product may be only metastable too. Members can also differ in their cell, as each one's coverage shows, and unlike surfaces in their slab's thickness and in how fully they're ended."], "members": [{"member": "H2O", "note": "0.7 per nm²; hydrogen-bonded; its class is unchecked against measurements", "r²SCAN+rVV10": -0.66, "rev-vdW-DF2": -0.58, "RPBE-D3": -0.52, "HSE06-D3": -0.62, "ωB97M-V": -0.54}, {"member": "H2O2", "note": "0.7 per nm²; hydrogen-bonded; its class is unchecked against measurements", "r²SCAN+rVV10": -0.91, "rev-vdW-DF2": -0.81, "RPBE-D3": -0.68, "HSE06-D3": -0.85, "ωB97M-V": -0.76}, {"member": "O2", "note": "0.7 per nm²; no bond to the surface; its class is unchecked against measurements", "r²SCAN+rVV10": -0.19, "rev-vdW-DF2": -0.12, "RPBE-D3": -0.13, "HSE06-D3": -0.12, "ωB97M-V": -0.16}, {"member": "O3", "note": "0.7 per nm²; no bond to the surface; its class is unchecked against measurements; its own record has a doubt", "r²SCAN+rVV10": -0.46, "rev-vdW-DF2": -0.3, "RPBE-D3": -0.24, "HSE06-D3": -0.1}, {"member": "N2O", "note": "0.7 per nm²; no bond to the surface; its class is unchecked against measurements", "r²SCAN+rVV10": -0.37, "rev-vdW-DF2": -0.26, "RPBE-D3": -0.29, "HSE06-D3": -0.29, "ωB97M-V": -0.33}, {"member": "CO2", "note": "0.7 per nm²; no bond to the surface; the search also met a lower product of a reaction, at -0.62 eV in r²SCAN+rVV10; its class is unchecked against measurements", "r²SCAN+rVV10": -0.39, "rev-vdW-DF2": -0.27, "RPBE-D3": -0.3, "HSE06-D3": -0.31, "ωB97M-V": -0.35}], "agreement": {"margin": 0.05, "all methods": {"on_each_member's_sign": {"agree": 6, "disagree": 0}, "on_each_pair's_order": {"agree": 11, "disagree": 2, "too_close_to_tell": 2}}, "rev-vdW-DF2 against r²SCAN+rVV10": {"on_each_member's_sign": {"agree": 6, "disagree": 0}, "on_each_pair's_order": {"agree": 12, "disagree": 0, "too_close_to_tell": 3}, "mean_difference": 0.107, "mean_absolute_difference_as_percent_of_the_mean_size": 21.5, "mean_absolute_difference_in_changes_between_members_as_percent_of_their_mean_size": 12.8}, "RPBE-D3 against r²SCAN+rVV10": {"on_each_member's_sign": {"agree": 6, "disagree": 0}, "on_each_pair's_order": {"agree": 12, "disagree": 1, "too_close_to_tell": 2}, "mean_difference": 0.137, "mean_absolute_difference_as_percent_of_the_mean_size": 27.5, "mean_absolute_difference_in_changes_between_members_as_percent_of_their_mean_size": 29.1}, "HSE06-D3 against r²SCAN+rVV10": {"on_each_member's_sign": {"agree": 6, "disagree": 0}, "on_each_pair's_order": {"agree": 11, "disagree": 2, "too_close_to_tell": 2}, "mean_difference": 0.115, "mean_absolute_difference_as_percent_of_the_mean_size": 23.2, "mean_absolute_difference_in_changes_between_members_as_percent_of_their_mean_size": 36.8}, "ωB97M-V against r²SCAN+rVV10": {"on_each_member's_sign": {"agree": 5, "disagree": 0}, "on_each_pair's_order": {"agree": 9, "disagree": 0, "too_close_to_tell": 1}, "mean_difference": 0.076, "mean_absolute_difference_as_percent_of_the_mean_size": 15.1, "mean_absolute_difference_in_changes_between_members_as_percent_of_their_mean_size": 18.5}}}]}